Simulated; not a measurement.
{"material": "Cmcm Nb₂B₃(010) on P6₃/mmc MoS₂(0001)", "family": "metals on semiconductors and insulators", "design": {"substrate": "MoS2", "film": "Nb2B3", "fit": 1}, "method": "One abrupt interface between two stoichiometric slabs in vacuum, at 0 K, with the film strained to the substrate. Indices are on the axes of each space group's standard setting. Each crystal was relaxed beforehand in r²SCAN+rVV10 in VASP. The learned potential PET-MAD ranked its faces and endings, and with D3 chose the arrangement, and but for magnetic metals and some other magnets set the film's thinning and inner displacements and each slab's far face, which DFT holds as they are. r²SCAN+rVV10 in our DFT code (PAW, 480 eV, dipole correction) relaxed up to 6 Å on each side of the interface, and the same atoms of each slab alone, for up to three pairs of endings. The values are those of the pair with the highest work of separation less the cost of its two cuts, which is the potential's less what the bare slabs gain in DFT. Band edges are those of the unstrained bulk crystals in HSE06, plus any spin–orbit shift from r²SCAN in VASP, lined up by the atoms' potentials in each slab's middle, and followed to the interface along any field there.", "check_against_measurements": {"summary": "The barriers were compared with published measurements on 249 pairs, whatever face was measured and with a pair's two barriers related by its measured gap, and were 0.45 eV off for electrons and 0.53 for holes (root mean square), with the largest misses on wide gaps. Their differences between two substrates under one metal beat predicting none, though for electrons only narrowly without the gaps of over 5 eV, but those between two metals on one substrate didn't: they were 0.44 eV off against 0.38, though 70% of those measured at 0.2 eV or more had the right sign. The works were compared with those of 62 pairs, mostly from liquid drops on ceramics or glass and then raised by 28% (the median by which the solid metals' calculated surface energies exceed their liquids' measured surface tensions), and were 0.76 J/m² too high on average, most of all on nitrides, SiC and diamond, and their differences were worse than predicting none (1.04 against 0.54 J/m²). The dipole is unchecked. Where two metals' barriers were calculated to differ by 0.65 eV or more, the measured difference was typically a third of that, so a ranking of metals is the calculation's, and may not hold in real contacts. The 25 electron barriers that were calculated at 0.6 eV or less, with 1.5 eV or more for holes, were 0.5 eV too low on average. About a fifth of the library was added after this comparison: most of its magnets, ordered alloys and semimetals, every crystal of over 24 atoms, and those with Pr, Nd or a noble gas. Eleven electron barriers with those metals, seven of them Cr's, were then 0.77 eV off, or 0.43 without Cr on BN, which was 2.2 eV too low. Three more were stopped unfinished.", "properties": {"electron barrier": {"bar": "missed, with an error in a change of substrate of 0.63 eV, against a bar of 0.40 and 1.31 for predicting no change", "least_change_taken_as_resolved": "0.65 eV"}, "hole barrier": {"bar": "missed, with an error in a change of substrate of 0.80 eV, against a bar of 0.40 and 1.71 for predicting no change", "least_change_taken_as_resolved": "0.8 eV"}}, "failed": {"a barrier's change between two metals on one substrate": "an error of 0.44 eV, against a bar of 0.40 and 0.38 for predicting no change", "work of separation": "an error in a change of 1.04 J/m², against a bar of 0.45 and 0.54 for predicting no change"}}, "known_limit": "Against measurements of liquid metals on crystals with a gap, this method's works of separation did worse than predicting no change. They are those of ideal, clean faces, and can be many times the measured ones, above all on diamond, SiC and nitrides.", "warnings": ["Nothing tests how far the two crystals would react in time, or whether this interface could be grown. Other faces, endings or oxygen contents can give very different values."], "substrate": {"formula": "MoS2", "space_group": "P6_3/mmc", "lattice_lengths_A": [3.175, 3.175, 12.402], "face": "(0001)", "cells_in_the_ending": 1, "outer_planes_before_relaxing": "S, Mo at 1.6 Å", "on_the_relaxed_bare_face": "each element's outermost atom lies at a depth of 0.0 Å for S and 1.6 Å for Mo", "hse06_gap_eV": 1.45, "r2scan_rvv10_gap_without_spin_orbit_coupling_eV": 1.01, "spin_orbit_coupling_included": true, "bare_ionisation_energy_eV": 5.73, "bare_electron_affinity_eV": 4.29}, "film": {"formula": "Nb2B3", "space_group": "Cmcm", "lattice_lengths_A": [3.302, 19.476, 3.123], "face": "(010)", "cells_in_the_ending": 1, "outer_planes_before_relaxing": "Nb, B at 0.7 Å, B at 1.7 Å, Nb at 2.6 Å", "on_the_relaxed_bare_face": "each element's outermost atom lies at a depth of 0.0 Å for Nb and 0.7 Å for B", "note": "The lattice lengths are the unstrained crystal's, and the bare levels the strained film's.", "bare_work_function_eV": 4.07}, "fit": "5 cells of Nb₂B₃(010) on 6 of MoS₂(0001), with [001] along [11-20], in 52.4 Å² and 172 atoms; the film is strained by +1.7% and −0.1% in the plane and −0.2% along its normal", "values": {"electron_barrier_eV": 0.53, "hole_barrier_eV": 0.92, "work_of_separation_J_per_m2": 1.77, "shortest_distance_across_A": 2.41, "interface_dipole_eV": -0.75}, "standard_errors": {}, "definitions": {"electron_barrier_eV": "The substrate's conduction edge less the Fermi level.", "hole_barrier_eV": "The Fermi level less the substrate's valence edge.", "work_of_separation_J_per_m2": "The energy to part the interface into two relaxed slabs, with the film still strained.", "shortest_distance_across_A": "The shortest distance between an atom of the substrate and one of the film.", "interface_dipole_eV": "How far joining raises the film's levels against the substrate's, from where a common vacuum level puts them."}, "search": ["the learned potential PET-MAD, with D3's dispersion, relaxed 32 placings, and has a work of separation of 1.81 J/m² for this one", "MoS₂ ends, before relaxing and in one cell of its face, in S, Mo at 1.6 Å", "Nb₂B₃ ends, before relaxing and in one cell of its face, in Nb, B at 0.7 Å, B at 1.7 Å, Nb at 2.6 Å"], "other_endings": [], "bonding": "shortest distance across 2.41 Å (Nb–S, the film's atom first); contacts within 1.17 times their covalent radii and 0.7 Å of both atoms' shortest: Nb–S 13.4 per nm² at 2.41–2.70 Å", "structure": {"cell_A": [[3.175, 0.0, 0.0], [0.0, 16.497, 0.0], [0.0, 0.0, 56.0]], "symbols": "S Mo S S Mo S S Mo S S Mo S S Mo S S Mo S S Mo S S Mo S S Mo S S Mo S S Mo S S Mo S S Mo S S Mo S S Mo S S Mo S S Mo S S Mo S S Mo S S Mo S S Mo S S Mo S S Mo S S Mo S Nb B B Nb B B Nb B B Nb Nb B B Nb B B Nb B B Nb Nb B B Nb B B Nb B B Nb Nb B B Nb B B Nb B B Nb Nb B B Nb B B Nb B B Nb Nb B B Nb B B Nb B B Nb Nb B B Nb B B Nb B B Nb Nb B B Nb B B Nb B B Nb Nb B B Nb B B Nb B B Nb Nb B B Nb B B Nb B B Nb", "substrate_atoms": 72, "positions_from_the_learned_potential_A": [[1.59, 0.92, 7.32], [3.17, 1.83, 8.87], [1.59, 0.92, 10.43], [3.17, 1.83, 13.48], [1.59, 0.92, 15.03], [3.17, 1.83, 16.59], [1.59, 0.92, 19.68], [3.17, 1.83, 21.24], [1.59, 0.92, 22.79], [0.02, 1.85, 25.64], [1.61, 0.93, 27.19], [0.02, 1.83, 28.8], [3.17, 3.67, 7.32], [1.59, 4.58, 8.87], [3.17, 3.67, 10.43], [1.59, 4.58, 13.48], [-0.0, 3.67, 15.03], [1.59, 4.58, 16.59], [-0.0, 3.67, 19.68], [1.59, 4.58, 21.24], [-0.0, 3.67, 22.79], [1.61, 4.63, 25.7], [0.02, 3.66, 27.22], [1.61, 4.44, 28.87], [1.59, 6.42, 7.32], [3.17, 7.33, 8.87], [1.59, 6.42, 10.43], [-0.0, 7.33, 13.48], [1.59, 6.42, 15.03], [-0.0, 7.33, 16.59], [1.59, 6.42, 19.68], [-0.0, 7.33, 21.24], [1.59, 6.42, 22.79], [0.02, 7.31, 25.83], [1.61, 6.35, 27.36], [0.03, 7.28, 29.04], [3.17, 9.17, 7.32], [1.59, 10.08, 8.87], [3.17, 9.17, 10.43], [1.59, 10.08, 13.48], [-0.0, 9.16, 15.03], [1.59, 10.08, 16.59], [-0.0, 9.16, 19.68], [1.59, 10.08, 21.24], [-0.0, 9.16, 22.79], [1.61, 10.08, 25.84], [0.02, 9.14, 27.38], [1.61, 10.06, 28.96], [1.59, 11.92, 7.32], [3.17, 12.83, 8.87], [1.59, 11.92, 10.43], [3.17, 12.83, 13.48], [1.59, 11.91, 15.03], [3.17, 12.83, 16.59], [1.59, 11.91, 19.68], [3.17, 12.83, 21.24], [1.59, 11.91, 22.79], [0.02, 12.79, 25.84], [1.61, 11.91, 27.4], [0.02, 12.95, 29.07], [3.17, 14.66, 7.32], [1.59, 15.58, 8.87], [3.17, 14.67, 10.43], [1.59, 15.58, 13.48], [-0.0, 14.66, 15.03], [1.59, 15.58, 16.59], [-0.0, 14.66, 19.68], [1.59, 15.58, 21.24], [-0.0, 14.66, 22.79], [1.61, 15.55, 25.71], [0.02, 14.69, 27.31], [1.61, 15.69, 28.85], [0.03, 11.62, 48.68], [1.62, 9.97, 47.99], [0.03, 9.97, 47.05], [1.62, 11.62, 46.14], [0.03, 9.97, 45.26], [1.62, 9.97, 44.37], [0.03, 11.62, 43.49], [1.62, 9.97, 42.59], [0.03, 9.97, 41.62], [1.62, 11.62, 40.9], [0.03, 9.97, 39.05], [1.62, 11.62, 38.33], [0.03, 11.62, 37.36], [1.62, 9.97, 36.45], [0.03, 11.63, 35.59], [1.61, 11.64, 34.71], [0.03, 13.28, 33.81], [1.62, 11.65, 32.93], [0.03, 11.62, 32.03], [1.62, 13.21, 31.16], [0.03, 8.32, 48.68], [1.62, 6.67, 47.99], [0.03, 6.67, 47.05], [1.62, 8.32, 46.14], [0.03, 6.67, 45.26], [1.62, 6.67, 44.37], [0.03, 8.32, 43.49], [1.62, 6.67, 42.59], [0.03, 6.67, 41.62], [1.62, 8.32, 40.9], [0.03, 6.67, 39.05], [1.62, 8.32, 38.33], [0.03, 8.32, 37.36], [1.62, 6.67, 36.45], [0.03, 8.31, 35.58], [1.61, 8.3, 34.7], [0.03, 9.97, 33.82], [1.62, 8.29, 32.91], [0.03, 8.33, 32.02], [1.62, 9.98, 31.32], [0.03, 5.02, 48.68], [1.62, 3.37, 47.99], [0.03, 3.37, 47.05], [1.62, 5.02, 46.14], [0.03, 3.37, 45.26], [1.62, 3.37, 44.37], [0.03, 5.02, 43.49], [1.62, 3.37, 42.59], [0.03, 3.37, 41.62], [1.62, 5.02, 40.9], [0.03, 3.37, 39.05], [1.62, 5.02, 38.33], [0.03, 5.02, 37.36], [1.62, 3.37, 36.45], [0.03, 5.02, 35.57], [1.62, 5.03, 34.67], [0.03, 6.67, 33.8], [1.62, 5.06, 32.84], [0.03, 5.06, 31.96], [1.62, 6.74, 31.11], [0.03, 1.72, 48.68], [1.62, 0.07, 47.99], [0.03, 0.07, 47.05], [1.62, 1.72, 46.14], [0.03, 0.07, 45.26], [1.62, 0.07, 44.37], [0.03, 1.72, 43.49], [1.62, 0.07, 42.59], [0.03, 0.07, 41.62], [1.62, 1.72, 40.9], [0.03, 0.07, 39.05], [1.62, 1.72, 38.33], [0.03, 1.72, 37.36], [1.62, 0.07, 36.45], [0.03, 1.72, 35.57], [1.62, 1.72, 34.67], [0.03, 3.39, 33.77], [1.62, 1.72, 32.87], [0.03, 1.72, 31.98], [1.62, 3.42, 31.2], [0.03, 14.92, 48.68], [1.62, 13.27, 47.99], [0.03, 13.27, 47.05], [1.62, 14.92, 46.14], [0.03, 13.27, 45.26], [1.62, 13.27, 44.37], [0.03, 14.92, 43.49], [1.62, 13.27, 42.59], [0.03, 13.27, 41.62], [1.62, 14.92, 40.9], [0.03, 13.27, 39.05], [1.62, 14.92, 38.33], [0.03, 14.92, 37.36], [1.62, 13.27, 36.45], [0.03, 14.92, 35.58], [1.61, 14.92, 34.68], [0.03, 0.07, 33.78], [1.62, 14.88, 32.86], [0.03, 14.89, 31.98], [1.62, 0.02, 31.2]], "relaxed_positions_A": [[1.59, 0.92, 7.32], [3.17, 1.83, 8.87], [1.59, 0.92, 10.43], [3.17, 1.83, 13.48], [1.59, 0.92, 15.03], [3.17, 1.83, 16.59], [1.59, 0.92, 19.68], [3.17, 1.83, 21.24], [1.59, 0.92, 22.79], [0.01, 1.84, 25.7], [1.6, 0.96, 27.27], [0.01, 1.85, 28.86], [3.17, 3.67, 7.32], [1.59, 4.58, 8.87], [3.17, 3.67, 10.43], [1.59, 4.58, 13.48], [0.0, 3.67, 15.03], [1.59, 4.58, 16.59], [0.0, 3.67, 19.68], [1.59, 4.58, 21.24], [0.0, 3.67, 22.79], [1.6, 4.65, 25.81], [0.01, 3.64, 27.28], [1.6, 4.43, 28.93], [1.59, 6.42, 7.32], [3.17, 7.33, 8.87], [1.59, 6.42, 10.43], [0.0, 7.33, 13.48], [1.59, 6.42, 15.03], [0.0, 7.33, 16.59], [1.59, 6.42, 19.68], [0.0, 7.33, 21.24], [1.59, 6.42, 22.79], [0.01, 7.31, 25.95], [1.6, 6.39, 27.49], [0.02, 7.33, 29.14], [3.17, 9.17, 7.32], [1.59, 10.08, 8.87], [3.17, 9.17, 10.43], [1.59, 10.08, 13.48], [0.0, 9.16, 15.03], [1.59, 10.08, 16.59], [0.0, 9.16, 19.68], [1.59, 10.08, 21.24], [0.0, 9.16, 22.79], [1.6, 10.12, 25.95], [0.01, 9.14, 27.46], [1.6, 10.07, 29.01], [1.59, 11.92, 7.32], [3.17, 12.83, 8.87], [1.59, 11.92, 10.43], [3.17, 12.83, 13.48], [1.59, 11.91, 15.03], [3.17, 12.83, 16.59], [1.59, 11.91, 19.68], [3.17, 12.83, 21.24], [1.59, 11.91, 22.79], [0.01, 12.8, 25.95], [1.6, 11.96, 27.52], [0.02, 13.01, 29.14], [3.17, 14.66, 7.32], [1.59, 15.58, 8.87], [3.17, 14.67, 10.43], [1.59, 15.58, 13.48], [0.0, 14.66, 15.03], [1.59, 15.58, 16.59], [0.0, 14.66, 19.68], [1.59, 15.58, 21.24], [0.0, 14.66, 22.79], [1.6, 15.56, 25.81], [0.01, 14.71, 27.4], [1.6, 15.69, 28.94], [0.02, 11.61, 48.8], [1.61, 9.96, 48.11], [0.02, 9.96, 47.16], [1.61, 11.61, 46.25], [0.02, 9.96, 45.37], [1.61, 9.96, 44.48], [0.02, 11.61, 43.6], [1.61, 9.96, 42.7], [0.02, 9.96, 41.73], [1.61, 11.61, 41.01], [0.02, 9.96, 39.16], [1.61, 11.61, 38.44], [0.02, 11.61, 37.47], [1.61, 9.96, 36.57], [0.02, 11.62, 35.69], [1.61, 11.62, 34.81], [0.02, 13.26, 33.91], [1.61, 11.62, 33.0], [0.02, 11.61, 32.11], [1.61, 13.21, 31.28], [0.02, 8.31, 48.8], [1.61, 6.66, 48.11], [0.02, 6.66, 47.16], [1.61, 8.31, 46.25], [0.02, 6.66, 45.37], [1.61, 6.66, 44.48], [0.02, 8.31, 43.6], [1.61, 6.66, 42.7], [0.02, 6.66, 41.73], [1.61, 8.31, 41.01], [0.02, 6.66, 39.16], [1.61, 8.31, 38.44], [0.02, 8.31, 37.47], [1.61, 6.66, 36.57], [0.02, 8.3, 35.69], [1.61, 8.3, 34.81], [0.02, 9.96, 33.94], [1.61, 8.3, 32.99], [0.02, 8.33, 32.11], [1.61, 9.96, 31.42], [0.02, 5.01, 48.8], [1.61, 3.36, 48.11], [0.02, 3.36, 47.16], [1.61, 5.01, 46.25], [0.02, 3.36, 45.37], [1.61, 3.36, 44.48], [0.02, 5.01, 43.6], [1.61, 3.36, 42.7], [0.02, 3.36, 41.73], [1.61, 5.01, 41.01], [0.02, 3.36, 39.16], [1.61, 5.01, 38.44], [0.02, 5.01, 37.47], [1.61, 3.36, 36.57], [0.02, 5.01, 35.67], [1.61, 5.02, 34.77], [0.02, 6.66, 33.9], [1.61, 5.05, 32.92], [0.02, 5.05, 32.03], [1.61, 6.73, 31.23], [0.02, 1.71, 48.8], [1.61, 0.06, 48.11], [0.02, 0.06, 47.16], [1.61, 1.71, 46.25], [0.02, 0.06, 45.37], [1.61, 0.06, 44.48], [0.02, 1.71, 43.6], [1.61, 0.06, 42.7], [0.02, 0.06, 41.73], [1.61, 1.71, 41.01], [0.02, 0.06, 39.16], [1.61, 1.71, 38.44], [0.02, 1.71, 37.47], [1.61, 0.06, 36.57], [0.02, 1.71, 35.67], [1.61, 1.72, 34.79], [0.02, 3.37, 33.87], [1.61, 1.71, 32.97], [0.02, 1.7, 32.07], [1.61, 3.4, 31.31], [0.02, 14.91, 48.8], [1.61, 13.26, 48.11], [0.02, 13.26, 47.16], [1.61, 14.91, 46.25], [0.02, 13.26, 45.37], [1.61, 13.26, 44.48], [0.02, 14.91, 43.6], [1.61, 13.26, 42.7], [0.02, 13.26, 41.73], [1.61, 14.91, 41.01], [0.02, 13.26, 39.16], [1.61, 14.91, 38.44], [0.02, 14.91, 37.47], [1.61, 13.26, 36.57], [0.02, 14.91, 35.68], [1.61, 14.91, 34.79], [0.02, 0.06, 33.88], [1.61, 14.88, 32.94], [0.02, 14.89, 32.06], [1.61, 0.02, 31.32]], "largest_force_eV_per_A": 0.041}, "run_times": ["structure search with the learned potential PET-MAD and D3 (172 atoms): 212 s on 16 vCPUs (AMD EPYC).", "r²SCAN+rVV10 potentials and edges of a bulk crystal in our DFT code (6 atoms): 5 s on 16 vCPUs (Intel Xeon).", "HSE06 band edges of a bulk crystal in our DFT code (6 atoms): 6 s on 16 vCPUs (AMD EPYC).", "r²SCAN+rVV10 relaxation of a slab in our DFT code, 3 runs (72 to 172 atoms): 52 to 1,048 s each on 16 vCPUs (AMD EPYC, Intel Xeon).", "r²SCAN+rVV10 single point of a slab in our DFT code, 3 runs (72 to 172 atoms): 67 to 351 s each on 16 vCPUs (AMD EPYC)."]}